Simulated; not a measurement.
{"property": "energy of slip along a plane", "host": "Cu", "host_structure": "fcc", "slip": "slip by 1/6[1 1 -2] on (1 1 1), beside an intrinsic fault, as in twinning", "series": ["The slip by 1/6[1 1 -2] on (1 1 1), beside an intrinsic fault, as in twinning in fcc crystals", "Slip in fcc Cu"], "definition": "It's the generalised stacking-fault energy: the excess over the perfect crystal, for each unit of area, as the crystal above a plane slips on that below. Its highest value is the unstable fault energy, and isn't a dislocation's Peierls barrier. On the straight path the atoms and the cell relax only along the normal. No atom relaxes along the vector, and the plane keeps its smallest cell, so a lower route may exist.", "method": "r²SCAN, with plane waves and PAW, in a leaning periodic cell of 11 atoms with no vacuum, and one slip plane in its 23 Å. The learned potential PET-MAD mapped 77 shifts, up to 0.5 Å to either side of the straight path. It found no route over 4% lower, and r²SCAN's top fell by under 2% when it was shaken and freed sideways. The plane waves faded out smoothly about a cutoff of 450 eV, with Gaussian smearing of 0.2 eV, and energies are taken to zero width. It was relaxed on 18×18×2 k-points, and its energy is on 34×34×4. The DFT code's search for lower electronic states ran on each final structure, and included magnetic ones. PBEsol, RPBE and LDA repeated the highest points and the end as single points on r²SCAN's structures, at 360, 360 and 360 eV. The structures were scaled by 0.997 for PBEsol, 1.027 for RPBE and 0.984 for LDA, which brings the pure host to that functional's own volume. There is no spin–orbit coupling, and no vibration or temperature. Neighbours are listed out to 3.08 Å, or to 1.22 times the nearest one's distance if that is more.", "known_errors": "The energy of slip hasn't been checked against measurements. Cells half as long again moved six curves' tops by 0.3% on average. A search on a wider grid, with about four times the points, found no lower unbroken path for any of 20 curves drawn at random.", "geometry_r2SCAN": {"vector_in_the_printed_cells_ang": [1.264, 0.73, 0.0], "its_length_ang": 1.46, "gap_between_the_atomic_planes_ang": 2.064}, "straight_path": {"highest_energy_mJ_per_m2": {"r2SCAN": 213, "PBEsol": 216, "RPBE": 174, "LDA": 229}, "agreement": "The methods agree on the sign. They span 55, or 26% of their mean size.", "its_share_of_the_vector": 0.5, "steepest_slope_r2SCAN_GPa": 3.5, "curve_r2SCAN": {"share_of_the_vector": [0.0, 0.1, 0.2, 0.3, 0.4, 0.5, 0.6, 0.7, 0.8, 0.9, 1.0], "energy_mJ_per_m2": [48.4, 69.1, 115, 165, 200, 213, 201, 166, 117, 72.0, 50.9], "restoring_stress_GPa": [0.0, 2.56, 3.48, 3.03, 1.72, 0.02, -1.67, -2.99, -3.45, -2.54, 0.0], "expansion_along_the_normal_ang": [0.02, 0.03, 0.04, 0.06, 0.07, 0.07, 0.07, 0.06, 0.04, 0.02, 0.01], "shortest_distance_across_the_plane_ang": ["Cu–Cu 2.53", "Cu–Cu 2.50", "Cu–Cu 2.48", "Cu–Cu 2.47", "Cu–Cu 2.47", "Cu–Cu 2.47", "Cu–Cu 2.47", "Cu–Cu 2.47", "Cu–Cu 2.48", "Cu–Cu 2.50", "Cu–Cu 2.53"]}, "at_the_highest_point_r2SCAN": {"on_the_coarser_mesh_mJ_per_m2": 239, "nearest_inequivalent_atoms": [{"element": "Cu", "height_ang": -3.13, "neighbours_ang": "9 Cu at 2.529, 3 Cu at 2.534", "bader_charge_e": 0.0}, {"element": "Cu", "height_ang": -1.06, "neighbours_ang": "2 Cu at 2.470, 6 Cu at 2.528, 3 Cu at 2.534, 2 Cu at 3.049", "bader_charge_e": 0.0}, {"element": "Cu", "height_ang": 1.06, "neighbours_ang": "2 Cu at 2.470, 9 Cu at 2.529, 2 Cu at 3.049", "bader_charge_e": 0.0}, {"element": "Cu", "height_ang": 3.13, "neighbours_ang": "12 Cu at 2.529", "bader_charge_e": 0.0}, {"element": "Cu", "height_ang": 5.19, "neighbours_ang": "12 Cu at 2.528", "bader_charge_e": 0.0}], "cell_ang": [[2.528, 0.0, 0.0], [1.264, 2.19, 0.0], [0.632, 0.365, 22.782]], "atoms_ang": ["Cu 1.264 0.730 0.992", "Cu 2.528 1.460 3.057", "Cu 3.793 2.190 5.121", "Cu 1.264 0.730 7.189", "Cu 3.793 2.190 9.261", "Cu 1.896 1.095 11.382", "Cu 3.160 1.825 13.449", "Cu 0.632 0.365 15.514", "Cu 1.896 1.095 17.579", "Cu 3.160 1.825 19.644", "Cu 0.632 0.365 21.709"]}}, "energy_at_the_straight_path's_end_mJ_per_m2": {"r2SCAN": 50.9, "PBEsol": 47.6, "RPBE": 40.7, "LDA": 50.6}, "perfect_crystal_r2SCAN": {"space_group": "Fm-3m (225)", "unstrained_cell_to_which_the_indices_refer": {"a_ang": 3.576, "b_ang": 3.576, "c_ang": 3.576, "alpha": 90.0, "beta": 90.0, "gamma": 90.0}, "bulk_modulus_at_fixed_shape_and_sites_GPa": 162, "atoms": [{"element": "Cu", "neighbours_ang": "12 Cu at 2.528", "bader_charge_e": 0.0}]}, "run_times": ["r²SCAN relaxation of the perfect crystal, in the DFT code (1 atoms): 12 s on 8 vCPUs (AMD EPYC).", "a search of paths of slip on the learned potential PET-MAD (6 atoms): 20 s on 16 vCPUs (Intel Xeon).", "r²SCAN single points of the perfect crystal, in the DFT code (11 atoms): 196 s on 8 vCPUs (AMD EPYC).", "r²SCAN relaxations and single points along a slip, in the DFT code (11 atoms): 1,330 s on 16 vCPUs (AMD EPYC).", "r²SCAN relaxations and single points along a slip, in the DFT code, in which at least one calculation stopped for want of memory (11 atoms): 259 s on 16 vCPUs (AMD EPYC).", "PBEsol search for the perfect crystal's volume, in the DFT code (1 atoms): 4 s on 8 vCPUs (AMD EPYC).", "PBEsol single points on r²SCAN's structures, in the DFT code (11 atoms): 140 s on 16 vCPUs (AMD EPYC).", "RPBE search for the perfect crystal's volume, in the DFT code (1 atoms): 6 s on 8 vCPUs (AMD EPYC).", "RPBE single points on r²SCAN's structures, in the DFT code (11 atoms): 125 s on 16 vCPUs (AMD EPYC).", "LDA search for the perfect crystal's volume, in the DFT code (1 atoms): 4 s on 8 vCPUs (AMD EPYC).", "LDA single points on r²SCAN's structures, in the DFT code (11 atoms): 133 s on 16 vCPUs (AMD EPYC)."]}